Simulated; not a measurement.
{"formula": "Cs4La6OsBr13", "space_group": "P-1", "property": "a calculation that gave no result", "of": {"calculation": "a fit to the energies of spin orders", "settings": {"transition": "Curie"}}, "method": {"name": "a fit to the energies of spin orders, for the crystal as relaxed in r²SCAN+rVV10", "program": "The DFT code for the ground state"}, "notes": ["The remaining notes are on the crystal's structure and ground state.", "r²SCAN+rVV10 can choose the wrong magnetic order, or give one to a crystal that really has none."], "caution": "The crystal's structure or ground state is in some doubt; see the notes after the results.", "structure": {"cell": {"a": 9.374, "b": 9.579, "c": 12.011, "alpha": 68.58, "beta": 67.83, "gamma": 87.9}, "sites": [["Cs", "2i", 0.2855, 0.7177, 0.4977], ["Cs", "2i", 0.338, 0.326, 0.2737], ["La", "2i", 0.0302, 0.0179, 0.7502], ["La", "2i", 0.0236, 0.3209, 0.907], ["La", "2i", 0.3129, 0.0145, 0.9206], ["Os", "1a", 0, 0, 0], ["Br", "1b", 0, 0, 0.5], ["Br", "2i", 0.0043, 0.3265, 0.1725], ["Br", "2i", 0.0456, 0.3591, 0.6312], ["Br", "2i", 0.3258, 0.6704, 0.0129], ["Br", "2i", 0.3205, 0.9993, 0.1806], ["Br", "2i", 0.3746, -0.0047, 0.6551], ["Br", "2i", 0.3834, 0.3713, 0.7644]], "relaxed_in": "r²SCAN+rVV10", "starting_structure": "a guess, made by putting other elements into another crystal's structure, and relaxing or resizing it with learned potentials"}, "ground_state": {"method": "r²SCAN+rVV10", "program": "dft", "energy_above_hull_meV_per_atom": 0, "magnetic_order": "ferromagnetic", "kind_of_order_is_decided_in_this_method": false}, "notes_on_the_results": {"notes": ["The calculation in r²SCAN+rVV10 gave no ordering temperature. The couplings were to be fitted to the energies of collinear orders. 15 runs were made, in cells of up to 48 atoms, of which 14 are left out, for moments that changed their sizes or directions. The k-meshes have 48 points. That leaves too few to fix the couplings, so there are no values. Spins that turn over or change size with their order don't follow a Heisenberg model.", "The remaining notes are on the crystal's structure and ground state.", "The magnetic order is undecided, since a rougher run with opposed spins, which are slight within the atomic spheres, ended near or below parallel spins and wasn't followed up.", "In r²SCAN+rVV10, a gap as narrow as this crystal's is often half the real one, or less."]}, "run_times": {"this_calculation": ["r²SCAN+rVV10 single point, 15 runs (spin-polarised): from 32 s to 4.2 min (both of those: 24 atoms, 48 k-points) on 16 vCPUs, summing to 24 min."]}}